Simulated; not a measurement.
{"formula": "Sr2VN3", "space_group": "Cmce", "property": "Bader charges", "method": {"name": "r²SCAN, with Bader's analysis of the density", "program": "our DFT code", "known_error": "In our tests on over 100 crystals, our DFT code's and VASP's mean charges of an element differed by 0.01 e in the median, and by about 0.3 e at most, in perchlorates, where our DFT code's match a calculation with all the electrons."}, "notes": ["Sites are numbered by element in the order of the structure's list, and are given only where an element's atoms differ by 0.05 e or more.", "A Bader charge is not an oxidation state: in a salt it's usually smaller, and in an alloy it also counts how the atoms share the space.", "Our own script averages the atoms' charges, and gives any maximum of the density on a bond between two like atoms of a non-metal or metalloid to those atoms.", "The remaining notes are on the crystal's structure and ground state.", "The gap in r²SCAN is typically 20 to 30% too narrow, by our tests."], "structure": {"cell": {"a": 5.702, "b": 11.004, "c": 12.299}, "sites": [["Sr", "8f", 0, 0.0532, 0.1456], ["Sr", "8f", 0, 0.1391, 0.5775], ["V", "8f", 0, 0.2475, 0.3363], ["N", "8e", 0.25, 0.2872, 0.25], ["N", "8f", 0, 0.0893, 0.3664], ["N", "8f", 0, 0.1605, 0.9536]], "relaxed_in": "r²SCAN", "starting_structure": "a guess, made by putting other elements into another crystal's structure, and relaxing or resizing it with learned potentials"}, "values": {"mean_charges_e": {"Sr": 1.5, "V": 1.88, "N": -1.63}, "charges_of_unlike_sites_e": {"N1": -1.58, "N2": -1.67, "N3": -1.62}, "mean_basin_volumes_Å3": {"Sr": 17.7, "V": 7.9, "N": 17.7}}, "ground_state": {"method": "r²SCAN", "program": "our DFT code", "energy_above_hull_meV_per_atom": 0, "magnetic_order": "none"}, "run_times": {"this_property": ["Our DFT code, r²SCAN single point with Bader charges (24 atoms, 120 k-points): 17 s on 16 vCPUs (AMD EPYC)."]}}